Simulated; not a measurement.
{"series": "Thermal ALD on NiSi(111) with SiH4", "what_changes": "the metal's precursor", "about": "These values are gathered from the members' own records, and the series may have further members that aren't given here. A pair of members is compared in the methods that have both. The methods disagree on it if two put it in opposite orders, each by more than any stated margin, and it's otherwise too close to tell if one is within that margin. Signs are counted likewise. A percentage is null where the mean size is within the margin. Agreement between methods doesn't show that they're right.", "quantities": [{"quantity": "the lowest temperature at which the film grows, limited or not, in K", "methods_and_checks": ["Our own mean-field simulations of thermal ALD on one face of the film, every 25 °C from 50 to 650 °C, with rate constants from plane-wave DFT: rev-vdW-DF2's structures and vibrations, and each functional's single points. Doses are 10 Pa of the precursor for 2 s and 100 Pa of each co-reactant for 10 s. optB88-vdW is close kin to rev-vdW-DF2, and RPBE has no dispersion, which can give a molecule a false barrier to landing. The model has only the film's own surface and buries free carbon only where a quantity says so, so it can miss the decomposition that ends a real window. It assumes that by-products never return, so that an uphill cycle can run, that a dose of Si or B limits itself, and that just one layer of a compound film can react in a cycle, and mixes freely. It also assumes that H and a co-reactant's own species don't crowd the precursor's, though in DFT's layers they do. Many windows rest on that, so a note gives rev-vdW-DF2's value with shared crowding where it differs. Each cycle has its own list of steps, whose choice can change a carbon-bearing precursor's growth hundreds of times, and decide whether there is any. A full layer can jam, since a step's products need their whole size in it, which can give a false lack of growth. Growth can be very sensitive to those sizes: making one residue 7% smaller cut one cycle's a hundredfold, and giving fragments that differ only in H their own sizes, in place of one, moved some onsets by over 200 K, in several functionals alike. Growth counts as the film's where it's near its composition, the precursor doesn't go on depositing with its residues, and no one foreign solid stays favoured, with over one atom a nm² of its foreign elements on the face, through all the doses (in unlimited growth, the precursor's) of the last cycle, or of most of the last ones where they swing. One usually is after some dose, so a real film may be impure. Growth doesn't count as self-limited where a longer dose of the precursor, or of a co-reactant with Al or Zn, was found to raise the deposit steeply, to several layers. All four functionals put every checked deposition from a halide, a carbonyl or RuO4 too far uphill, by about half of its enthalpy's mean size, so a lack of growth, or etching, may be false even where they agree. This model missed our pass mark against published processes (70% of each outcome right, and temperatures within 50 K, better than guessing their median and 75% in order). So did an earlier version, whose cases guided its changes. It ran at its own doses, on flat faces, and is fitted to no case, but wasn't built blind to any. Growth counted, self-limited or not, at any temperature that the paper tried, unless one foreign solid stayed favoured. The figures are rev-vdW-DF2's. Its new cases are too few for a pass. Of 6 processes that grew the metal, it grew it in 3, but all of those are just old cases with one more dose. In 6 that grew an oxide or a nitride, it grew no metal, but nothing else either. For 7 precursors, its temperatures of decomposition were a mean 219 K from the published ones (42% of the absolute temperature; +162 K with its sign), or 120 K (23%; +40 K) if their carbon can become graphite, against 85 K for guessing their median. Many of the published ones are only upper bounds, and one is disputed. On the old cases, which are no test of the changes, it grew the metal in 19 of the 24 that did (RPBE in 4, and rev-vdW-DF2 in 2 if every adsorbate crowds every other), and wrongly in 3 of the 11 that didn't. It was off by 78 K (16%; +58 K) in 18 lowest reported temperatures of growth, against 47 K for guessing, and by 267 K (50%; +255 K) in 8 of decomposition, or 126 K (24%; +37 K) with graphite, against 86 K. Temperatures outside 50 to 650 °C count as those ends, and without graphite 9 of the 15 precursors didn't decompose below 650 °C. Most of the processes that grew the metal burn the ligands of Ru, Rh or Ir, and none confirms the model's growth from a chloride, or of a silicide or an aluminide. The model also missed our pass mark on published processes for Co, Cu, Ni, Pt, W and four nitrides, with no silicide or aluminide among them. They were listed beforehand, but the model was then changed after runs on closely related cycles, and a few weren't calculated. In rev-vdW-DF2 it grew the metal in 13 of 15 that did (7 if every adsorbate crowds every other, and 4 in RPBE), though two of those were only a Cu precursor's own decomposition. The count stayed at 13 until more of nitrogen's steps were added, which made it 14, but that came after these results had been seen, so the gain is no test. It grew the metal in just 2 of 12 more that had been set aside as poorer tests. It grew a conducting nitride in 2 of 10 that did, and only from 450 °C. Of 28 that gave an oxide, another nitride or nothing, it wrongly grew the conductor in 11 (4 with that crowding), and nothing in 14. With O₂ or O₃ as the only co-reactant, all 12 processes of Co, Cu, Ni and W really gave oxides, but it gave the metal in 7. It was off by a mean 122 K (23% of the absolute temperature; +89 K with its sign) in 11 lowest reported temperatures of growth, most of all on the nitrides, against 79 K for guessing their median. In 11 temperatures of decomposition, many only bounds and none on Cu or Ni, it was off by 264 K (51%; +264 K), or 135 K (26%; +84 K) with graphite, against 66 K. Those figures count as 650 °C the 2 that didn't grow below that, and the 7 that didn't decompose (1 with graphite)."], "members": [{"member": "Ni(CH2CHCH2)2", "note": "None up to 923 K in rev-vdW-DF2, r²SCAN+rVV10, optB88-vdW and RPBE. The cycles already deposit from 498 K in rev-vdW-DF2 (solid C) and 623 K in RPBE (solid C), and only the favouring of that solid keeps this from counting. How much of it would form wasn't calculated. Any metal from the precursor by itself grows at this compound face's rates, though it would soon cover the face, so such growth may be false. The precursor's carbon has no sink in the model's main runs, so any that stays shuts the face, and limits the growth by assumption. A lack of deposition by the precursor alone, or a window's upper end, is therefore no sign that it's stable. In the other limit, if its carbon can also become graphite with no barrier, which may be too easy, the precursor alone first goes on depositing at 325 °C in rev-vdW-DF2. Only bare C atoms and chains become graphite, so any other fragments can jam the face, and delay that by over 100 K. Growth counts as self-limited at 350 to 375 °C in rev-vdW-DF2; 350 °C in r²SCAN+rVV10, but may not be saturated, since at up to 100 K less the deposit rises steeply with a longer dose. In rev-vdW-DF2 at 375 to 400 °C a dose converts or removes nearly all of the main solid in the one layer within reach, so with a deeper reach it might go on."}, {"member": "Ni(CH2CHCH2)Cp", "note": "None up to 923 K in rev-vdW-DF2, r²SCAN+rVV10, optB88-vdW and RPBE. The precursor's carbon has no sink in the model's main runs, so any that stays shuts the face, and limits the growth by assumption. A lack of deposition by the precursor alone, or a window's upper end, is therefore no sign that it's stable. In the other limit, if its carbon can also become graphite with no barrier, which may be too easy, the precursor alone still stops up to 650 °C in rev-vdW-DF2. Other residues, or fragments that don't reach bare C, can still shut the face, so that is no sign of stability either."}, {"member": "Ni(CO)4", "note": "None up to 923 K in rev-vdW-DF2, r²SCAN+rVV10, optB88-vdW and RPBE. With shared crowding, 498 K. How much of it would form wasn't calculated. Any metal from the precursor by itself grows at this compound face's rates, though it would soon cover the face, so such growth may be false. The precursor's carbon has no sink in the model's main runs, so any that stays shuts the face, and limits the growth by assumption. A lack of deposition by the precursor alone, or a window's upper end, is therefore no sign that it's stable. In the other limit, if its carbon can also become graphite with no barrier, which may be too easy, the precursor alone first goes on depositing at 250 °C in rev-vdW-DF2. Only bare C atoms and chains become graphite, so any other fragments can jam the face, and delay that by over 100 K. In rev-vdW-DF2 at 275 to 400 °C a dose converts or removes nearly all of the main solid in the one layer within reach, so with a deeper reach it might go on."}, {"member": "Ni(EtCp)2", "note": "None up to 923 K in r²SCAN+rVV10 and RPBE. At 175 °C in optB88-vdW the deposit's ratio of Si to Ni is over an eighth off 1, so some or all of it is another silicide or the metal, though it counts as NiSi. Any metal from the precursor by itself grows at this compound face's rates, though it would soon cover the face, so such growth may be false. The precursor's carbon has no sink in the model's main runs, so any that stays shuts the face, and limits the growth by assumption. A lack of deposition by the precursor alone, or a window's upper end, is therefore no sign that it's stable. In the other limit, if its carbon can also become graphite with no barrier, which may be too easy, the precursor alone first goes on depositing at 325 °C in rev-vdW-DF2. Only bare C atoms and chains become graphite, so any other fragments can jam the face, and delay that by over 100 K. At 275 °C in optB88-vdW the cycles don't settle, but swing, and their mean is given. Such swings need the model's uniform layer, and may not be real. In rev-vdW-DF2 at 175 to 225 °C a dose converts or removes nearly all of the main solid in the one layer within reach, so with a deeper reach it might go on.", "optB88-vdW": 373.0}, {"member": "Ni(Me-amd)2", "note": "None up to 923 K in rev-vdW-DF2, r²SCAN+rVV10, optB88-vdW and RPBE. The cycles already deposit from 623 K in rev-vdW-DF2 (solid C), 648 K in r²SCAN+rVV10 (solid C) and 623 K in optB88-vdW (solid C), and only the favouring of that solid keeps this from counting. How much of it would form wasn't calculated. Any metal from the precursor by itself grows at this compound face's rates, though it would soon cover the face, so such growth may be false. As the precursor lands, a ligand already lets go of much of its hold on the metal, so its binding includes that, and its first barriers aren't those of the whole molecule. Whether a search finds such a form is partly chance, and can make similar precursors' binding differ by over 2 eV. The precursor's carbon has no sink in the model's main runs, so any that stays shuts the face, and limits the growth by assumption. A lack of deposition by the precursor alone, or a window's upper end, is therefore no sign that it's stable. In the other limit, if its carbon can also become graphite with no barrier, which may be too easy, the precursor alone first goes on depositing at 150 °C in rev-vdW-DF2. Only bare C atoms and chains become graphite, so any other fragments can jam the face, and delay that by over 100 K. At 150 °C in rev-vdW-DF2; 200 °C in r²SCAN+rVV10; 175 °C in optB88-vdW the cycles don't settle, but swing, and their mean is given. Such swings need the model's uniform layer, and may not be real. In rev-vdW-DF2 at 350 to 400 °C a dose converts or removes nearly all of the main solid in the one layer within reach, so with a deeper reach it might go on. Near or below the simulated amounts of N*, DFT's layers rebuild the face or react, so their saturation is unsure, and a real face may go on reacting."}, {"member": "Ni(PF3)4", "note": "None up to 923 K in rev-vdW-DF2, r²SCAN+rVV10, optB88-vdW and RPBE."}, {"member": "Ni(acac)2", "note": "None up to 923 K in rev-vdW-DF2, r²SCAN+rVV10, optB88-vdW and RPBE. Any metal from the precursor by itself grows at this compound face's rates, though it would soon cover the face, so such growth may be false. The precursor's carbon has no sink in the model's main runs, so any that stays shuts the face, and limits the growth by assumption. A lack of deposition by the precursor alone, or a window's upper end, is therefore no sign that it's stable. In the other limit, if its carbon can also become graphite with no barrier, which may be too easy, the precursor alone still stops up to 650 °C in rev-vdW-DF2. Other residues, or fragments that don't reach bare C, can still shut the face, so that is no sign of stability either. Near or below the simulated amounts of O*, DFT's layers rebuild the face or react, so their saturation is unsure, and a real face may go on reacting."}, {"member": "Ni(dmap)2", "note": "None up to 923 K in rev-vdW-DF2, r²SCAN+rVV10, optB88-vdW and RPBE. As the precursor lands, a ligand already lets go of much of its hold on the metal, so its binding includes that, and its first barriers aren't those of the whole molecule. Whether a search finds such a form is partly chance, and can make similar precursors' binding differ by over 2 eV. The precursor's carbon has no sink in the model's main runs, so any that stays shuts the face, and limits the growth by assumption. A lack of deposition by the precursor alone, or a window's upper end, is therefore no sign that it's stable. In the other limit, if its carbon can also become graphite with no barrier, which may be too easy, the precursor alone still stops up to 650 °C in rev-vdW-DF2. Other residues, or fragments that don't reach bare C, can still shut the face, so that is no sign of stability either. Near or below the simulated amounts of O*, DFT's layers rebuild the face or react, so their saturation is unsure, and a real face may go on reacting."}, {"member": "Ni(iPr-amd)2", "note": "None up to 923 K in rev-vdW-DF2, r²SCAN+rVV10, optB88-vdW and RPBE. Any metal from the precursor by itself grows at this compound face's rates, though it would soon cover the face, so such growth may be false. At 550 to 600 °C in optB88-vdW the deposit rises in step with the precursor's dose, though the precursor alone deposits almost nothing. That run has only the shared steps, and may crowd the precursor's own O, N or Si differently, so either result may be false. As the precursor lands, a ligand already lets go of much of its hold on the metal, so its binding includes that, and its first barriers aren't those of the whole molecule. Whether a search finds such a form is partly chance, and can make similar precursors' binding differ by over 2 eV. The precursor's carbon has no sink in the model's main runs, so any that stays shuts the face, and limits the growth by assumption. A lack of deposition by the precursor alone, or a window's upper end, is therefore no sign that it's stable. In the other limit, if its carbon can also become graphite with no barrier, which may be too easy, the precursor alone first goes on depositing at 375 °C in rev-vdW-DF2. Only bare C atoms and chains become graphite, so any other fragments can jam the face, and delay that by over 100 K. Growth counts as self-limited at 525 °C in optB88-vdW, though it's unlimited at a lower temperature. Only thresholds tell the two apart, so it may still rise in step with the dose."}, {"member": "Ni(iPr-dad)2", "note": "None up to 923 K in rev-vdW-DF2, r²SCAN+rVV10, optB88-vdW and RPBE. Any metal from the precursor by itself grows at this compound face's rates, though it would soon cover the face, so such growth may be false. The precursor's carbon has no sink in the model's main runs, so any that stays shuts the face, and limits the growth by assumption. A lack of deposition by the precursor alone, or a window's upper end, is therefore no sign that it's stable. In the other limit, if its carbon can also become graphite with no barrier, which may be too easy, the precursor alone first goes on depositing at 375 °C in rev-vdW-DF2. Only bare C atoms and chains become graphite, so any other fragments can jam the face, and delay that by over 100 K. Growth counts as self-limited at 625 to 650 °C in rev-vdW-DF2, though it's unlimited at a lower temperature. Only thresholds tell the two apart, so it may still rise in step with the dose."}, {"member": "Ni(tmeda)Cl2", "note": "With shared crowding, none. At 200 to 225 °C in rev-vdW-DF2; 275 °C in r²SCAN+rVV10; 225 to 250 °C in optB88-vdW; 400 to 425 and 575 to 600 °C in RPBE the deposit's ratio of Si to Ni is over an eighth off 1, so some or all of it is another silicide or the metal, though it counts as NiSi. Any metal from the precursor by itself grows at this compound face's rates, though it would soon cover the face, so such growth may be false. The precursor's carbon has no sink in the model's main runs, so any that stays shuts the face, and limits the growth by assumption. A lack of deposition by the precursor alone, or a window's upper end, is therefore no sign that it's stable. In the other limit, if its carbon can also become graphite with no barrier, which may be too easy, the precursor alone first goes on depositing at 650 °C in rev-vdW-DF2. Only bare C atoms and chains become graphite, so any other fragments can jam the face, and delay that by over 100 K. Each functional takes free Ni(tmeda)Cl2 at its own lowest spin, with 0 unpaired electrons in rev-vdW-DF2, but 2 in r²SCAN+rVV10 and 2 in RPBE. On the face they all began from rev-vdW-DF2's spin, so one that favours another may bind it too weakly, by up to several tenths of an eV. In rev-vdW-DF2 at 200 to 400 °C a dose converts or removes nearly all of the main solid in the one layer within reach, so with a deeper reach it might go on.", "r²SCAN+rVV10": 523.0, "optB88-vdW": 498.0, "RPBE": 673.0}, {"member": "NiCl2", "note": "With shared crowding, none. At 225 °C rev-vdW-DF2 favours solid NiCl2 after NiCl2, by 0.18 eV an atom. The model keeps such atoms on top, for another dose to remove, so a real film may be less pure, or that solid. At 200 to 225 °C in rev-vdW-DF2; 200 °C in optB88-vdW; 425 to 450 and 575 to 625 °C in RPBE the deposit's ratio of Si to Ni is over an eighth off 1, so some or all of it is another silicide or the metal, though it counts as NiSi. For this halide the functionals may err downhill. rev-vdW-DF2's enthalpy of NiCl2(g) → Ni(s) + Cl2(g) at 25 °C is 0.29 eV, 63% under CCSD(T)'s 0.78 (which uses the metal's measured sublimation), and optB88-vdW's is near it. So their growth, above all by the precursor alone, may be false or begin too cold. Any metal from the precursor by itself grows at this compound face's rates, though it would soon cover the face, so such growth may be false. In rev-vdW-DF2 NiCl2's dose is over 10,000 times its vapour pressure at 50 to 275 °C, so it would probably just condense there. The model doesn't let it, so any growth there may be false. At 200 °C in optB88-vdW the cycles don't settle, but swing, and their mean is given. Such swings need the model's uniform layer, and may not be real. In rev-vdW-DF2 at 200 to 400 °C a dose converts or removes nearly all of the main solid in the one layer within reach, so with a deeper reach it might go on.", "r²SCAN+rVV10": 548.0, "optB88-vdW": 473.0, "RPBE": 698.0}, {"member": "NiCp(NO)", "note": "None up to 923 K in rev-vdW-DF2, r²SCAN+rVV10, optB88-vdW and RPBE. The precursor's carbon has no sink in the model's main runs, so any that stays shuts the face, and limits the growth by assumption. A lack of deposition by the precursor alone, or a window's upper end, is therefore no sign that it's stable. In the other limit, if its carbon can also become graphite with no barrier, which may be too easy, the precursor alone still stops up to 650 °C in rev-vdW-DF2. Other residues, or fragments that don't reach bare C, can still shut the face, so that is no sign of stability either. Near or below the simulated amounts of N* and O*, DFT's layers rebuild the face or react, so their saturation is unsure, and a real face may go on reacting."}, {"member": "NiCp2", "note": "None up to 923 K in rev-vdW-DF2, r²SCAN+rVV10, optB88-vdW and RPBE. The precursor's carbon has no sink in the model's main runs, so any that stays shuts the face, and limits the growth by assumption. A lack of deposition by the precursor alone, or a window's upper end, is therefore no sign that it's stable. In the other limit, if its carbon can also become graphite with no barrier, which may be too easy, the precursor alone first goes on depositing at 525 °C in rev-vdW-DF2. Only bare C atoms and chains become graphite, so any other fragments can jam the face, and delay that by over 100 K."}]}, {"quantity": "the lowest temperature at which the precursor by itself goes on depositing its metal, or a carbide, nitride, oxide or phosphide of it, in K", "methods_and_checks": ["Our own mean-field simulations of thermal ALD on one face of the film, every 25 °C from 50 to 650 °C, with rate constants from plane-wave DFT: rev-vdW-DF2's structures and vibrations, and each functional's single points. Doses are 10 Pa of the precursor for 2 s and 100 Pa of each co-reactant for 10 s. optB88-vdW is close kin to rev-vdW-DF2, and RPBE has no dispersion, which can give a molecule a false barrier to landing. The model has only the film's own surface and buries free carbon only where a quantity says so, so it can miss the decomposition that ends a real window. It assumes that by-products never return, so that an uphill cycle can run, that a dose of Si or B limits itself, and that just one layer of a compound film can react in a cycle, and mixes freely. It also assumes that H and a co-reactant's own species don't crowd the precursor's, though in DFT's layers they do. Many windows rest on that, so a note gives rev-vdW-DF2's value with shared crowding where it differs. Each cycle has its own list of steps, whose choice can change a carbon-bearing precursor's growth hundreds of times, and decide whether there is any. A full layer can jam, since a step's products need their whole size in it, which can give a false lack of growth. Growth can be very sensitive to those sizes: making one residue 7% smaller cut one cycle's a hundredfold, and giving fragments that differ only in H their own sizes, in place of one, moved some onsets by over 200 K, in several functionals alike. Growth counts as the film's where it's near its composition, the precursor doesn't go on depositing with its residues, and no one foreign solid stays favoured, with over one atom a nm² of its foreign elements on the face, through all the doses (in unlimited growth, the precursor's) of the last cycle, or of most of the last ones where they swing. One usually is after some dose, so a real film may be impure. Growth doesn't count as self-limited where a longer dose of the precursor, or of a co-reactant with Al or Zn, was found to raise the deposit steeply, to several layers. All four functionals put every checked deposition from a halide, a carbonyl or RuO4 too far uphill, by about half of its enthalpy's mean size, so a lack of growth, or etching, may be false even where they agree. This model missed our pass mark against published processes (70% of each outcome right, and temperatures within 50 K, better than guessing their median and 75% in order). So did an earlier version, whose cases guided its changes. It ran at its own doses, on flat faces, and is fitted to no case, but wasn't built blind to any. Growth counted, self-limited or not, at any temperature that the paper tried, unless one foreign solid stayed favoured. The figures are rev-vdW-DF2's. Its new cases are too few for a pass. Of 6 processes that grew the metal, it grew it in 3, but all of those are just old cases with one more dose. In 6 that grew an oxide or a nitride, it grew no metal, but nothing else either. For 7 precursors, its temperatures of decomposition were a mean 219 K from the published ones (42% of the absolute temperature; +162 K with its sign), or 120 K (23%; +40 K) if their carbon can become graphite, against 85 K for guessing their median. Many of the published ones are only upper bounds, and one is disputed. On the old cases, which are no test of the changes, it grew the metal in 19 of the 24 that did (RPBE in 4, and rev-vdW-DF2 in 2 if every adsorbate crowds every other), and wrongly in 3 of the 11 that didn't. It was off by 78 K (16%; +58 K) in 18 lowest reported temperatures of growth, against 47 K for guessing, and by 267 K (50%; +255 K) in 8 of decomposition, or 126 K (24%; +37 K) with graphite, against 86 K. Temperatures outside 50 to 650 °C count as those ends, and without graphite 9 of the 15 precursors didn't decompose below 650 °C. Most of the processes that grew the metal burn the ligands of Ru, Rh or Ir, and none confirms the model's growth from a chloride, or of a silicide or an aluminide. The model also missed our pass mark on published processes for Co, Cu, Ni, Pt, W and four nitrides, with no silicide or aluminide among them. They were listed beforehand, but the model was then changed after runs on closely related cycles, and a few weren't calculated. In rev-vdW-DF2 it grew the metal in 13 of 15 that did (7 if every adsorbate crowds every other, and 4 in RPBE), though two of those were only a Cu precursor's own decomposition. The count stayed at 13 until more of nitrogen's steps were added, which made it 14, but that came after these results had been seen, so the gain is no test. It grew the metal in just 2 of 12 more that had been set aside as poorer tests. It grew a conducting nitride in 2 of 10 that did, and only from 450 °C. Of 28 that gave an oxide, another nitride or nothing, it wrongly grew the conductor in 11 (4 with that crowding), and nothing in 14. With O₂ or O₃ as the only co-reactant, all 12 processes of Co, Cu, Ni and W really gave oxides, but it gave the metal in 7. It was off by a mean 122 K (23% of the absolute temperature; +89 K with its sign) in 11 lowest reported temperatures of growth, most of all on the nitrides, against 79 K for guessing their median. In 11 temperatures of decomposition, many only bounds and none on Cu or Ni, it was off by 264 K (51%; +264 K), or 135 K (26%; +84 K) with graphite, against 66 K. Those figures count as 650 °C the 2 that didn't grow below that, and the 7 that didn't decompose (1 with graphite)."], "members": [{"member": "Ni(CH2CHCH2)2", "note": "With shared crowding, 673 K. Any metal from the precursor by itself grows at this compound face's rates, though it would soon cover the face, so such growth may be false. The precursor's carbon has no sink in the model's main runs, so any that stays shuts the face, and limits the growth by assumption. A lack of deposition by the precursor alone, or a window's upper end, is therefore no sign that it's stable. In the other limit, if its carbon can also become graphite with no barrier, which may be too easy, the precursor alone first goes on depositing at 325 °C in rev-vdW-DF2. Only bare C atoms and chains become graphite, so any other fragments can jam the face, and delay that by over 100 K.", "rev-vdW-DF2": 573.0, "RPBE": 648.0}, {"member": "Ni(CH2CHCH2)Cp", "note": "No temperature can be given in rev-vdW-DF2, r²SCAN+rVV10, optB88-vdW and RPBE. The precursor's carbon has no sink in the model's main runs, so any that stays shuts the face, and limits the growth by assumption. A lack of deposition by the precursor alone, or a window's upper end, is therefore no sign that it's stable. In the other limit, if its carbon can also become graphite with no barrier, which may be too easy, the precursor alone still stops up to 650 °C in rev-vdW-DF2. Other residues, or fragments that don't reach bare C, can still shut the face, so that is no sign of stability either."}, {"member": "Ni(CO)4", "note": "No temperature can be given in RPBE. Any metal from the precursor by itself grows at this compound face's rates, though it would soon cover the face, so such growth may be false. The precursor's carbon has no sink in the model's main runs, so any that stays shuts the face, and limits the growth by assumption. A lack of deposition by the precursor alone, or a window's upper end, is therefore no sign that it's stable. In the other limit, if its carbon can also become graphite with no barrier, which may be too easy, the precursor alone first goes on depositing at 250 °C in rev-vdW-DF2. Only bare C atoms and chains become graphite, so any other fragments can jam the face, and delay that by over 100 K.", "rev-vdW-DF2": 523.0, "r²SCAN+rVV10": 548.0, "optB88-vdW": 548.0}, {"member": "Ni(EtCp)2", "note": "No temperature can be given in RPBE. With shared crowding, none. Any metal from the precursor by itself grows at this compound face's rates, though it would soon cover the face, so such growth may be false. The precursor's carbon has no sink in the model's main runs, so any that stays shuts the face, and limits the growth by assumption. A lack of deposition by the precursor alone, or a window's upper end, is therefore no sign that it's stable. In the other limit, if its carbon can also become graphite with no barrier, which may be too easy, the precursor alone first goes on depositing at 325 °C in rev-vdW-DF2. Only bare C atoms and chains become graphite, so any other fragments can jam the face, and delay that by over 100 K.", "r²SCAN+rVV10": 698.0, "optB88-vdW": 573.0}, {"member": "Ni(Me-amd)2", "note": "Any metal from the precursor by itself grows at this compound face's rates, though it would soon cover the face, so such growth may be false. As the precursor lands, a ligand already lets go of much of its hold on the metal, so its binding includes that, and its first barriers aren't those of the whole molecule. Whether a search finds such a form is partly chance, and can make similar precursors' binding differ by over 2 eV. The precursor's carbon has no sink in the model's main runs, so any that stays shuts the face, and limits the growth by assumption. A lack of deposition by the precursor alone, or a window's upper end, is therefore no sign that it's stable. In the other limit, if its carbon can also become graphite with no barrier, which may be too easy, the precursor alone first goes on depositing at 150 °C in rev-vdW-DF2. Only bare C atoms and chains become graphite, so any other fragments can jam the face, and delay that by over 100 K. Near or below the simulated amounts of N*, DFT's layers rebuild the face or react, so their saturation is unsure, and a real face may go on reacting.", "rev-vdW-DF2": 423.0, "r²SCAN+rVV10": 423.0, "RPBE": 523.0}, {"member": "Ni(PF3)4", "note": "None up to 923 K in rev-vdW-DF2, r²SCAN+rVV10, optB88-vdW and RPBE."}, {"member": "Ni(acac)2", "note": "No temperature can be given in rev-vdW-DF2, r²SCAN+rVV10 and RPBE. With shared crowding, 823 K. Any metal from the precursor by itself grows at this compound face's rates, though it would soon cover the face, so such growth may be false. The precursor's carbon has no sink in the model's main runs, so any that stays shuts the face, and limits the growth by assumption. A lack of deposition by the precursor alone, or a window's upper end, is therefore no sign that it's stable. In the other limit, if its carbon can also become graphite with no barrier, which may be too easy, the precursor alone still stops up to 650 °C in rev-vdW-DF2. Other residues, or fragments that don't reach bare C, can still shut the face, so that is no sign of stability either. Near or below the simulated amounts of O*, DFT's layers rebuild the face or react, so their saturation is unsure, and a real face may go on reacting.", "optB88-vdW": 923.0}, {"member": "Ni(dmap)2", "note": "No temperature can be given in rev-vdW-DF2, r²SCAN+rVV10, optB88-vdW and RPBE. As the precursor lands, a ligand already lets go of much of its hold on the metal, so its binding includes that, and its first barriers aren't those of the whole molecule. Whether a search finds such a form is partly chance, and can make similar precursors' binding differ by over 2 eV. The precursor's carbon has no sink in the model's main runs, so any that stays shuts the face, and limits the growth by assumption. A lack of deposition by the precursor alone, or a window's upper end, is therefore no sign that it's stable. In the other limit, if its carbon can also become graphite with no barrier, which may be too easy, the precursor alone still stops up to 650 °C in rev-vdW-DF2. Other residues, or fragments that don't reach bare C, can still shut the face, so that is no sign of stability either. Near or below the simulated amounts of O*, DFT's layers rebuild the face or react, so their saturation is unsure, and a real face may go on reacting."}, {"member": "Ni(iPr-amd)2", "note": "No temperature can be given in rev-vdW-DF2, r²SCAN+rVV10 and RPBE. With shared crowding, 648 K. Any metal from the precursor by itself grows at this compound face's rates, though it would soon cover the face, so such growth may be false. At 550 to 600 °C in optB88-vdW the deposit rises in step with the precursor's dose, though the precursor alone deposits almost nothing. That run has only the shared steps, and may crowd the precursor's own O, N or Si differently, so either result may be false. As the precursor lands, a ligand already lets go of much of its hold on the metal, so its binding includes that, and its first barriers aren't those of the whole molecule. Whether a search finds such a form is partly chance, and can make similar precursors' binding differ by over 2 eV. The precursor's carbon has no sink in the model's main runs, so any that stays shuts the face, and limits the growth by assumption. A lack of deposition by the precursor alone, or a window's upper end, is therefore no sign that it's stable. In the other limit, if its carbon can also become graphite with no barrier, which may be too easy, the precursor alone first goes on depositing at 375 °C in rev-vdW-DF2. Only bare C atoms and chains become graphite, so any other fragments can jam the face, and delay that by over 100 K.", "optB88-vdW": 748.0}, {"member": "Ni(iPr-dad)2", "note": "No temperature can be given in r²SCAN+rVV10 and RPBE. With shared crowding, 673 K. Any metal from the precursor by itself grows at this compound face's rates, though it would soon cover the face, so such growth may be false. The precursor's carbon has no sink in the model's main runs, so any that stays shuts the face, and limits the growth by assumption. A lack of deposition by the precursor alone, or a window's upper end, is therefore no sign that it's stable. In the other limit, if its carbon can also become graphite with no barrier, which may be too easy, the precursor alone first goes on depositing at 375 °C in rev-vdW-DF2. Only bare C atoms and chains become graphite, so any other fragments can jam the face, and delay that by over 100 K.", "rev-vdW-DF2": 873.0, "optB88-vdW": 873.0}, {"member": "Ni(tmeda)Cl2", "note": "No temperature can be given in r²SCAN+rVV10 and RPBE. With shared crowding, 898 K. Any metal from the precursor by itself grows at this compound face's rates, though it would soon cover the face, so such growth may be false. The precursor's carbon has no sink in the model's main runs, so any that stays shuts the face, and limits the growth by assumption. A lack of deposition by the precursor alone, or a window's upper end, is therefore no sign that it's stable. In the other limit, if its carbon can also become graphite with no barrier, which may be too easy, the precursor alone first goes on depositing at 650 °C in rev-vdW-DF2. Only bare C atoms and chains become graphite, so any other fragments can jam the face, and delay that by over 100 K. Each functional takes free Ni(tmeda)Cl2 at its own lowest spin, with 0 unpaired electrons in rev-vdW-DF2, but 2 in r²SCAN+rVV10 and 2 in RPBE. On the face they all began from rev-vdW-DF2's spin, so one that favours another may bind it too weakly, by up to several tenths of an eV.", "rev-vdW-DF2": 923.0, "optB88-vdW": 873.0}, {"member": "NiCl2", "note": "For this halide the functionals may err downhill. rev-vdW-DF2's enthalpy of NiCl2(g) → Ni(s) + Cl2(g) at 25 °C is 0.29 eV, 63% under CCSD(T)'s 0.78 (which uses the metal's measured sublimation), and optB88-vdW's is near it. So their growth, above all by the precursor alone, may be false or begin too cold. Any metal from the precursor by itself grows at this compound face's rates, though it would soon cover the face, so such growth may be false. In rev-vdW-DF2 NiCl2's dose is over 10,000 times its vapour pressure at 50 to 275 °C, so it would probably just condense there. The model doesn't let it, so any growth there may be false.", "rev-vdW-DF2": 473.0, "r²SCAN+rVV10": 923.0, "optB88-vdW": 498.0, "RPBE": 923.0}, {"member": "NiCp(NO)", "note": "No temperature can be given in rev-vdW-DF2, r²SCAN+rVV10, optB88-vdW and RPBE. With shared crowding, 823 K. The precursor's carbon has no sink in the model's main runs, so any that stays shuts the face, and limits the growth by assumption. A lack of deposition by the precursor alone, or a window's upper end, is therefore no sign that it's stable. In the other limit, if its carbon can also become graphite with no barrier, which may be too easy, the precursor alone still stops up to 650 °C in rev-vdW-DF2. Other residues, or fragments that don't reach bare C, can still shut the face, so that is no sign of stability either. Near or below the simulated amounts of N* and O*, DFT's layers rebuild the face or react, so their saturation is unsure, and a real face may go on reacting."}, {"member": "NiCp2", "note": "No temperature can be given in rev-vdW-DF2, r²SCAN+rVV10, optB88-vdW and RPBE. With shared crowding, 898 K. The precursor's carbon has no sink in the model's main runs, so any that stays shuts the face, and limits the growth by assumption. A lack of deposition by the precursor alone, or a window's upper end, is therefore no sign that it's stable. In the other limit, if its carbon can also become graphite with no barrier, which may be too easy, the precursor alone first goes on depositing at 525 °C in rev-vdW-DF2. Only bare C atoms and chains become graphite, so any other fragments can jam the face, and delay that by over 100 K."}]}, {"quantity": "the lowest temperature at which one dose of the precursor by itself leaves a C atom a nm² in broken ligands, in K", "methods_and_checks": ["Our own mean-field simulations of thermal ALD on one face of the film, every 25 °C from 50 to 650 °C, with rate constants from plane-wave DFT: rev-vdW-DF2's structures and vibrations, and each functional's single points. Doses are 10 Pa of the precursor for 2 s and 100 Pa of each co-reactant for 10 s. optB88-vdW is close kin to rev-vdW-DF2, and RPBE has no dispersion, which can give a molecule a false barrier to landing. The model has only the film's own surface and buries free carbon only where a quantity says so, so it can miss the decomposition that ends a real window. It assumes that by-products never return, so that an uphill cycle can run, that a dose of Si or B limits itself, and that just one layer of a compound film can react in a cycle, and mixes freely. It also assumes that H and a co-reactant's own species don't crowd the precursor's, though in DFT's layers they do. Many windows rest on that, so a note gives rev-vdW-DF2's value with shared crowding where it differs. Each cycle has its own list of steps, whose choice can change a carbon-bearing precursor's growth hundreds of times, and decide whether there is any. A full layer can jam, since a step's products need their whole size in it, which can give a false lack of growth. Growth can be very sensitive to those sizes: making one residue 7% smaller cut one cycle's a hundredfold, and giving fragments that differ only in H their own sizes, in place of one, moved some onsets by over 200 K, in several functionals alike. Growth counts as the film's where it's near its composition, the precursor doesn't go on depositing with its residues, and no one foreign solid stays favoured, with over one atom a nm² of its foreign elements on the face, through all the doses (in unlimited growth, the precursor's) of the last cycle, or of most of the last ones where they swing. One usually is after some dose, so a real film may be impure. Growth doesn't count as self-limited where a longer dose of the precursor, or of a co-reactant with Al or Zn, was found to raise the deposit steeply, to several layers. All four functionals put every checked deposition from a halide, a carbonyl or RuO4 too far uphill, by about half of its enthalpy's mean size, so a lack of growth, or etching, may be false even where they agree. This model missed our pass mark against published processes (70% of each outcome right, and temperatures within 50 K, better than guessing their median and 75% in order). So did an earlier version, whose cases guided its changes. It ran at its own doses, on flat faces, and is fitted to no case, but wasn't built blind to any. Growth counted, self-limited or not, at any temperature that the paper tried, unless one foreign solid stayed favoured. The figures are rev-vdW-DF2's. Its new cases are too few for a pass. Of 6 processes that grew the metal, it grew it in 3, but all of those are just old cases with one more dose. In 6 that grew an oxide or a nitride, it grew no metal, but nothing else either. For 7 precursors, its temperatures of decomposition were a mean 219 K from the published ones (42% of the absolute temperature; +162 K with its sign), or 120 K (23%; +40 K) if their carbon can become graphite, against 85 K for guessing their median. Many of the published ones are only upper bounds, and one is disputed. On the old cases, which are no test of the changes, it grew the metal in 19 of the 24 that did (RPBE in 4, and rev-vdW-DF2 in 2 if every adsorbate crowds every other), and wrongly in 3 of the 11 that didn't. It was off by 78 K (16%; +58 K) in 18 lowest reported temperatures of growth, against 47 K for guessing, and by 267 K (50%; +255 K) in 8 of decomposition, or 126 K (24%; +37 K) with graphite, against 86 K. Temperatures outside 50 to 650 °C count as those ends, and without graphite 9 of the 15 precursors didn't decompose below 650 °C. Most of the processes that grew the metal burn the ligands of Ru, Rh or Ir, and none confirms the model's growth from a chloride, or of a silicide or an aluminide. The model also missed our pass mark on published processes for Co, Cu, Ni, Pt, W and four nitrides, with no silicide or aluminide among them. They were listed beforehand, but the model was then changed after runs on closely related cycles, and a few weren't calculated. In rev-vdW-DF2 it grew the metal in 13 of 15 that did (7 if every adsorbate crowds every other, and 4 in RPBE), though two of those were only a Cu precursor's own decomposition. The count stayed at 13 until more of nitrogen's steps were added, which made it 14, but that came after these results had been seen, so the gain is no test. It grew the metal in just 2 of 12 more that had been set aside as poorer tests. It grew a conducting nitride in 2 of 10 that did, and only from 450 °C. Of 28 that gave an oxide, another nitride or nothing, it wrongly grew the conductor in 11 (4 with that crowding), and nothing in 14. With O₂ or O₃ as the only co-reactant, all 12 processes of Co, Cu, Ni and W really gave oxides, but it gave the metal in 7. It was off by a mean 122 K (23% of the absolute temperature; +89 K with its sign) in 11 lowest reported temperatures of growth, most of all on the nitrides, against 79 K for guessing their median. In 11 temperatures of decomposition, many only bounds and none on Cu or Ni, it was off by 264 K (51%; +264 K), or 135 K (26%; +84 K) with graphite, against 66 K. Those figures count as 650 °C the 2 that didn't grow below that, and the 7 that didn't decompose (1 with graphite)."], "members": [{"member": "Ni(CH2CHCH2)2", "note": "Perhaps lower in rev-vdW-DF2, r²SCAN+rVV10, optB88-vdW and RPBE. With shared crowding, 548 K. Any metal from the precursor by itself grows at this compound face's rates, though it would soon cover the face, so such growth may be false. The precursor's carbon has no sink in the model's main runs, so any that stays shuts the face, and limits the growth by assumption. A lack of deposition by the precursor alone, or a window's upper end, is therefore no sign that it's stable. In the other limit, if its carbon can also become graphite with no barrier, which may be too easy, the precursor alone first goes on depositing at 325 °C in rev-vdW-DF2. Only bare C atoms and chains become graphite, so any other fragments can jam the face, and delay that by over 100 K.", "rev-vdW-DF2": 323.0, "r²SCAN+rVV10": 323.0, "optB88-vdW": 323.0, "RPBE": 323.0}, {"member": "Ni(CH2CHCH2)Cp", "note": "Perhaps lower in rev-vdW-DF2, r²SCAN+rVV10 and optB88-vdW. The precursor's carbon has no sink in the model's main runs, so any that stays shuts the face, and limits the growth by assumption. A lack of deposition by the precursor alone, or a window's upper end, is therefore no sign that it's stable. In the other limit, if its carbon can also become graphite with no barrier, which may be too easy, the precursor alone still stops up to 650 °C in rev-vdW-DF2. Other residues, or fragments that don't reach bare C, can still shut the face, so that is no sign of stability either.", "rev-vdW-DF2": 323.0, "r²SCAN+rVV10": 323.0, "optB88-vdW": 323.0}, {"member": "Ni(CO)4", "note": "None up to 923 K in rev-vdW-DF2, r²SCAN+rVV10, optB88-vdW and RPBE. Any metal from the precursor by itself grows at this compound face's rates, though it would soon cover the face, so such growth may be false. The precursor's carbon has no sink in the model's main runs, so any that stays shuts the face, and limits the growth by assumption. A lack of deposition by the precursor alone, or a window's upper end, is therefore no sign that it's stable. In the other limit, if its carbon can also become graphite with no barrier, which may be too easy, the precursor alone first goes on depositing at 250 °C in rev-vdW-DF2. Only bare C atoms and chains become graphite, so any other fragments can jam the face, and delay that by over 100 K."}, {"member": "Ni(EtCp)2", "note": "None up to 923 K in RPBE. Perhaps lower in rev-vdW-DF2, r²SCAN+rVV10 and optB88-vdW. Any metal from the precursor by itself grows at this compound face's rates, though it would soon cover the face, so such growth may be false. The precursor's carbon has no sink in the model's main runs, so any that stays shuts the face, and limits the growth by assumption. A lack of deposition by the precursor alone, or a window's upper end, is therefore no sign that it's stable. In the other limit, if its carbon can also become graphite with no barrier, which may be too easy, the precursor alone first goes on depositing at 325 °C in rev-vdW-DF2. Only bare C atoms and chains become graphite, so any other fragments can jam the face, and delay that by over 100 K.", "rev-vdW-DF2": 323.0, "r²SCAN+rVV10": 323.0, "optB88-vdW": 323.0}, {"member": "Ni(Me-amd)2", "note": "Perhaps lower in rev-vdW-DF2, r²SCAN+rVV10, optB88-vdW and RPBE. Any metal from the precursor by itself grows at this compound face's rates, though it would soon cover the face, so such growth may be false. As the precursor lands, a ligand already lets go of much of its hold on the metal, so its binding includes that, and its first barriers aren't those of the whole molecule. Whether a search finds such a form is partly chance, and can make similar precursors' binding differ by over 2 eV. The precursor's carbon has no sink in the model's main runs, so any that stays shuts the face, and limits the growth by assumption. A lack of deposition by the precursor alone, or a window's upper end, is therefore no sign that it's stable. In the other limit, if its carbon can also become graphite with no barrier, which may be too easy, the precursor alone first goes on depositing at 150 °C in rev-vdW-DF2. Only bare C atoms and chains become graphite, so any other fragments can jam the face, and delay that by over 100 K. Near or below the simulated amounts of N*, DFT's layers rebuild the face or react, so their saturation is unsure, and a real face may go on reacting.", "rev-vdW-DF2": 323.0, "r²SCAN+rVV10": 323.0, "optB88-vdW": 323.0, "RPBE": 323.0}, {"member": "Ni(acac)2", "note": "None up to 923 K in RPBE. Perhaps lower in rev-vdW-DF2, r²SCAN+rVV10 and optB88-vdW. Any metal from the precursor by itself grows at this compound face's rates, though it would soon cover the face, so such growth may be false. The precursor's carbon has no sink in the model's main runs, so any that stays shuts the face, and limits the growth by assumption. A lack of deposition by the precursor alone, or a window's upper end, is therefore no sign that it's stable. In the other limit, if its carbon can also become graphite with no barrier, which may be too easy, the precursor alone still stops up to 650 °C in rev-vdW-DF2. Other residues, or fragments that don't reach bare C, can still shut the face, so that is no sign of stability either. Near or below the simulated amounts of O*, DFT's layers rebuild the face or react, so their saturation is unsure, and a real face may go on reacting.", "rev-vdW-DF2": 323.0, "r²SCAN+rVV10": 323.0, "optB88-vdW": 323.0}, {"member": "Ni(dmap)2", "note": "Perhaps lower in rev-vdW-DF2, r²SCAN+rVV10 and optB88-vdW. As the precursor lands, a ligand already lets go of much of its hold on the metal, so its binding includes that, and its first barriers aren't those of the whole molecule. Whether a search finds such a form is partly chance, and can make similar precursors' binding differ by over 2 eV. The precursor's carbon has no sink in the model's main runs, so any that stays shuts the face, and limits the growth by assumption. A lack of deposition by the precursor alone, or a window's upper end, is therefore no sign that it's stable. In the other limit, if its carbon can also become graphite with no barrier, which may be too easy, the precursor alone still stops up to 650 °C in rev-vdW-DF2. Other residues, or fragments that don't reach bare C, can still shut the face, so that is no sign of stability either. Near or below the simulated amounts of O*, DFT's layers rebuild the face or react, so their saturation is unsure, and a real face may go on reacting.", "rev-vdW-DF2": 323.0, "r²SCAN+rVV10": 323.0, "optB88-vdW": 323.0}, {"member": "Ni(iPr-amd)2", "note": "None up to 923 K in RPBE. Perhaps lower in rev-vdW-DF2, r²SCAN+rVV10 and optB88-vdW. Any metal from the precursor by itself grows at this compound face's rates, though it would soon cover the face, so such growth may be false. At 550 to 600 °C in optB88-vdW the deposit rises in step with the precursor's dose, though the precursor alone deposits almost nothing. That run has only the shared steps, and may crowd the precursor's own O, N or Si differently, so either result may be false. As the precursor lands, a ligand already lets go of much of its hold on the metal, so its binding includes that, and its first barriers aren't those of the whole molecule. Whether a search finds such a form is partly chance, and can make similar precursors' binding differ by over 2 eV. The precursor's carbon has no sink in the model's main runs, so any that stays shuts the face, and limits the growth by assumption. A lack of deposition by the precursor alone, or a window's upper end, is therefore no sign that it's stable. In the other limit, if its carbon can also become graphite with no barrier, which may be too easy, the precursor alone first goes on depositing at 375 °C in rev-vdW-DF2. Only bare C atoms and chains become graphite, so any other fragments can jam the face, and delay that by over 100 K.", "rev-vdW-DF2": 323.0, "r²SCAN+rVV10": 323.0, "optB88-vdW": 323.0}, {"member": "Ni(iPr-dad)2", "note": "None up to 923 K in RPBE. Perhaps lower in rev-vdW-DF2, r²SCAN+rVV10 and optB88-vdW. Any metal from the precursor by itself grows at this compound face's rates, though it would soon cover the face, so such growth may be false. The precursor's carbon has no sink in the model's main runs, so any that stays shuts the face, and limits the growth by assumption. A lack of deposition by the precursor alone, or a window's upper end, is therefore no sign that it's stable. In the other limit, if its carbon can also become graphite with no barrier, which may be too easy, the precursor alone first goes on depositing at 375 °C in rev-vdW-DF2. Only bare C atoms and chains become graphite, so any other fragments can jam the face, and delay that by over 100 K.", "rev-vdW-DF2": 323.0, "r²SCAN+rVV10": 323.0, "optB88-vdW": 323.0}, {"member": "Ni(tmeda)Cl2", "note": "None up to 923 K in rev-vdW-DF2, r²SCAN+rVV10, optB88-vdW and RPBE. Any metal from the precursor by itself grows at this compound face's rates, though it would soon cover the face, so such growth may be false. The precursor's carbon has no sink in the model's main runs, so any that stays shuts the face, and limits the growth by assumption. A lack of deposition by the precursor alone, or a window's upper end, is therefore no sign that it's stable. In the other limit, if its carbon can also become graphite with no barrier, which may be too easy, the precursor alone first goes on depositing at 650 °C in rev-vdW-DF2. Only bare C atoms and chains become graphite, so any other fragments can jam the face, and delay that by over 100 K. Each functional takes free Ni(tmeda)Cl2 at its own lowest spin, with 0 unpaired electrons in rev-vdW-DF2, but 2 in r²SCAN+rVV10 and 2 in RPBE. On the face they all began from rev-vdW-DF2's spin, so one that favours another may bind it too weakly, by up to several tenths of an eV."}, {"member": "NiCp(NO)", "note": "With shared crowding, 548 K. The precursor's carbon has no sink in the model's main runs, so any that stays shuts the face, and limits the growth by assumption. A lack of deposition by the precursor alone, or a window's upper end, is therefore no sign that it's stable. In the other limit, if its carbon can also become graphite with no barrier, which may be too easy, the precursor alone still stops up to 650 °C in rev-vdW-DF2. Other residues, or fragments that don't reach bare C, can still shut the face, so that is no sign of stability either. Near or below the simulated amounts of N* and O*, DFT's layers rebuild the face or react, so their saturation is unsure, and a real face may go on reacting.", "rev-vdW-DF2": 373.0, "r²SCAN+rVV10": 373.0, "optB88-vdW": 373.0}, {"member": "NiCp2", "note": "None up to 923 K in RPBE. Perhaps lower in rev-vdW-DF2, r²SCAN+rVV10 and optB88-vdW. The precursor's carbon has no sink in the model's main runs, so any that stays shuts the face, and limits the growth by assumption. A lack of deposition by the precursor alone, or a window's upper end, is therefore no sign that it's stable. In the other limit, if its carbon can also become graphite with no barrier, which may be too easy, the precursor alone first goes on depositing at 525 °C in rev-vdW-DF2. Only bare C atoms and chains become graphite, so any other fragments can jam the face, and delay that by over 100 K.", "rev-vdW-DF2": 323.0, "r²SCAN+rVV10": 323.0, "optB88-vdW": 323.0}]}, {"quantity": "the lowest temperature at which the precursor by itself goes on depositing if its carbon can also become graphite with no barrier, in K", "methods_and_checks": ["Our own mean-field simulations of thermal ALD on one face of the film, every 25 °C from 50 to 650 °C, with rate constants from plane-wave DFT: rev-vdW-DF2's structures and vibrations, and each functional's single points. Doses are 10 Pa of the precursor for 2 s and 100 Pa of each co-reactant for 10 s. optB88-vdW is close kin to rev-vdW-DF2, and RPBE has no dispersion, which can give a molecule a false barrier to landing. The model has only the film's own surface and buries free carbon only where a quantity says so, so it can miss the decomposition that ends a real window. It assumes that by-products never return, so that an uphill cycle can run, that a dose of Si or B limits itself, and that just one layer of a compound film can react in a cycle, and mixes freely. It also assumes that H and a co-reactant's own species don't crowd the precursor's, though in DFT's layers they do. Many windows rest on that, so a note gives rev-vdW-DF2's value with shared crowding where it differs. Each cycle has its own list of steps, whose choice can change a carbon-bearing precursor's growth hundreds of times, and decide whether there is any. A full layer can jam, since a step's products need their whole size in it, which can give a false lack of growth. Growth can be very sensitive to those sizes: making one residue 7% smaller cut one cycle's a hundredfold, and giving fragments that differ only in H their own sizes, in place of one, moved some onsets by over 200 K, in several functionals alike. Growth counts as the film's where it's near its composition, the precursor doesn't go on depositing with its residues, and no one foreign solid stays favoured, with over one atom a nm² of its foreign elements on the face, through all the doses (in unlimited growth, the precursor's) of the last cycle, or of most of the last ones where they swing. One usually is after some dose, so a real film may be impure. Growth doesn't count as self-limited where a longer dose of the precursor, or of a co-reactant with Al or Zn, was found to raise the deposit steeply, to several layers. All four functionals put every checked deposition from a halide, a carbonyl or RuO4 too far uphill, by about half of its enthalpy's mean size, so a lack of growth, or etching, may be false even where they agree. This model missed our pass mark against published processes (70% of each outcome right, and temperatures within 50 K, better than guessing their median and 75% in order). So did an earlier version, whose cases guided its changes. It ran at its own doses, on flat faces, and is fitted to no case, but wasn't built blind to any. Growth counted, self-limited or not, at any temperature that the paper tried, unless one foreign solid stayed favoured. The figures are rev-vdW-DF2's. Its new cases are too few for a pass. Of 6 processes that grew the metal, it grew it in 3, but all of those are just old cases with one more dose. In 6 that grew an oxide or a nitride, it grew no metal, but nothing else either. For 7 precursors, its temperatures of decomposition were a mean 219 K from the published ones (42% of the absolute temperature; +162 K with its sign), or 120 K (23%; +40 K) if their carbon can become graphite, against 85 K for guessing their median. Many of the published ones are only upper bounds, and one is disputed. On the old cases, which are no test of the changes, it grew the metal in 19 of the 24 that did (RPBE in 4, and rev-vdW-DF2 in 2 if every adsorbate crowds every other), and wrongly in 3 of the 11 that didn't. It was off by 78 K (16%; +58 K) in 18 lowest reported temperatures of growth, against 47 K for guessing, and by 267 K (50%; +255 K) in 8 of decomposition, or 126 K (24%; +37 K) with graphite, against 86 K. Temperatures outside 50 to 650 °C count as those ends, and without graphite 9 of the 15 precursors didn't decompose below 650 °C. Most of the processes that grew the metal burn the ligands of Ru, Rh or Ir, and none confirms the model's growth from a chloride, or of a silicide or an aluminide. The model also missed our pass mark on published processes for Co, Cu, Ni, Pt, W and four nitrides, with no silicide or aluminide among them. They were listed beforehand, but the model was then changed after runs on closely related cycles, and a few weren't calculated. In rev-vdW-DF2 it grew the metal in 13 of 15 that did (7 if every adsorbate crowds every other, and 4 in RPBE), though two of those were only a Cu precursor's own decomposition. The count stayed at 13 until more of nitrogen's steps were added, which made it 14, but that came after these results had been seen, so the gain is no test. It grew the metal in just 2 of 12 more that had been set aside as poorer tests. It grew a conducting nitride in 2 of 10 that did, and only from 450 °C. Of 28 that gave an oxide, another nitride or nothing, it wrongly grew the conductor in 11 (4 with that crowding), and nothing in 14. With O₂ or O₃ as the only co-reactant, all 12 processes of Co, Cu, Ni and W really gave oxides, but it gave the metal in 7. It was off by a mean 122 K (23% of the absolute temperature; +89 K with its sign) in 11 lowest reported temperatures of growth, most of all on the nitrides, against 79 K for guessing their median. In 11 temperatures of decomposition, many only bounds and none on Cu or Ni, it was off by 264 K (51%; +264 K), or 135 K (26%; +84 K) with graphite, against 66 K. Those figures count as 650 °C the 2 that didn't grow below that, and the 7 that didn't decompose (1 with graphite)."], "members": [{"member": "Ni(CH2CHCH2)2", "note": "With shared crowding, 673 K. Any metal from the precursor by itself grows at this compound face's rates, though it would soon cover the face, so such growth may be false. The precursor's carbon has no sink in the model's main runs, so any that stays shuts the face, and limits the growth by assumption. A lack of deposition by the precursor alone, or a window's upper end, is therefore no sign that it's stable. In the other limit, if its carbon can also become graphite with no barrier, which may be too easy, the precursor alone first goes on depositing at 325 °C in rev-vdW-DF2. Only bare C atoms and chains become graphite, so any other fragments can jam the face, and delay that by over 100 K.", "RPBE": 623.0}, {"member": "Ni(CH2CHCH2)Cp", "note": "No temperature can be given in rev-vdW-DF2, r²SCAN+rVV10 and optB88-vdW. With shared crowding, 923 K. The precursor's carbon has no sink in the model's main runs, so any that stays shuts the face, and limits the growth by assumption. A lack of deposition by the precursor alone, or a window's upper end, is therefore no sign that it's stable. In the other limit, if its carbon can also become graphite with no barrier, which may be too easy, the precursor alone still stops up to 650 °C in rev-vdW-DF2. Other residues, or fragments that don't reach bare C, can still shut the face, so that is no sign of stability either.", "RPBE": 923.0}, {"member": "Ni(CO)4", "note": "No temperature can be given in RPBE. Any metal from the precursor by itself grows at this compound face's rates, though it would soon cover the face, so such growth may be false. The precursor's carbon has no sink in the model's main runs, so any that stays shuts the face, and limits the growth by assumption. A lack of deposition by the precursor alone, or a window's upper end, is therefore no sign that it's stable. In the other limit, if its carbon can also become graphite with no barrier, which may be too easy, the precursor alone first goes on depositing at 250 °C in rev-vdW-DF2. Only bare C atoms and chains become graphite, so any other fragments can jam the face, and delay that by over 100 K.", "rev-vdW-DF2": 523.0, "r²SCAN+rVV10": 548.0, "optB88-vdW": 548.0}, {"member": "Ni(EtCp)2", "note": "No temperature can be given in RPBE. With shared crowding, none. Any metal from the precursor by itself grows at this compound face's rates, though it would soon cover the face, so such growth may be false. The precursor's carbon has no sink in the model's main runs, so any that stays shuts the face, and limits the growth by assumption. A lack of deposition by the precursor alone, or a window's upper end, is therefore no sign that it's stable. In the other limit, if its carbon can also become graphite with no barrier, which may be too easy, the precursor alone first goes on depositing at 325 °C in rev-vdW-DF2. Only bare C atoms and chains become graphite, so any other fragments can jam the face, and delay that by over 100 K.", "r²SCAN+rVV10": 698.0, "optB88-vdW": 573.0}, {"member": "Ni(Me-amd)2", "note": "Any metal from the precursor by itself grows at this compound face's rates, though it would soon cover the face, so such growth may be false. As the precursor lands, a ligand already lets go of much of its hold on the metal, so its binding includes that, and its first barriers aren't those of the whole molecule. Whether a search finds such a form is partly chance, and can make similar precursors' binding differ by over 2 eV. The precursor's carbon has no sink in the model's main runs, so any that stays shuts the face, and limits the growth by assumption. A lack of deposition by the precursor alone, or a window's upper end, is therefore no sign that it's stable. In the other limit, if its carbon can also become graphite with no barrier, which may be too easy, the precursor alone first goes on depositing at 150 °C in rev-vdW-DF2. Only bare C atoms and chains become graphite, so any other fragments can jam the face, and delay that by over 100 K. Near or below the simulated amounts of N*, DFT's layers rebuild the face or react, so their saturation is unsure, and a real face may go on reacting.", "rev-vdW-DF2": 423.0, "r²SCAN+rVV10": 423.0, "RPBE": 523.0}, {"member": "Ni(acac)2", "note": "No temperature can be given in rev-vdW-DF2, r²SCAN+rVV10, optB88-vdW and RPBE. Any metal from the precursor by itself grows at this compound face's rates, though it would soon cover the face, so such growth may be false. The precursor's carbon has no sink in the model's main runs, so any that stays shuts the face, and limits the growth by assumption. A lack of deposition by the precursor alone, or a window's upper end, is therefore no sign that it's stable. In the other limit, if its carbon can also become graphite with no barrier, which may be too easy, the precursor alone still stops up to 650 °C in rev-vdW-DF2. Other residues, or fragments that don't reach bare C, can still shut the face, so that is no sign of stability either. Near or below the simulated amounts of O*, DFT's layers rebuild the face or react, so their saturation is unsure, and a real face may go on reacting."}, {"member": "Ni(dmap)2", "note": "No temperature can be given in rev-vdW-DF2, r²SCAN+rVV10, optB88-vdW and RPBE. As the precursor lands, a ligand already lets go of much of its hold on the metal, so its binding includes that, and its first barriers aren't those of the whole molecule. Whether a search finds such a form is partly chance, and can make similar precursors' binding differ by over 2 eV. The precursor's carbon has no sink in the model's main runs, so any that stays shuts the face, and limits the growth by assumption. A lack of deposition by the precursor alone, or a window's upper end, is therefore no sign that it's stable. In the other limit, if its carbon can also become graphite with no barrier, which may be too easy, the precursor alone still stops up to 650 °C in rev-vdW-DF2. Other residues, or fragments that don't reach bare C, can still shut the face, so that is no sign of stability either. Near or below the simulated amounts of O*, DFT's layers rebuild the face or react, so their saturation is unsure, and a real face may go on reacting."}, {"member": "Ni(iPr-amd)2", "note": "No temperature can be given in RPBE. Any metal from the precursor by itself grows at this compound face's rates, though it would soon cover the face, so such growth may be false. At 550 to 600 °C in optB88-vdW the deposit rises in step with the precursor's dose, though the precursor alone deposits almost nothing. That run has only the shared steps, and may crowd the precursor's own O, N or Si differently, so either result may be false. As the precursor lands, a ligand already lets go of much of its hold on the metal, so its binding includes that, and its first barriers aren't those of the whole molecule. Whether a search finds such a form is partly chance, and can make similar precursors' binding differ by over 2 eV. The precursor's carbon has no sink in the model's main runs, so any that stays shuts the face, and limits the growth by assumption. A lack of deposition by the precursor alone, or a window's upper end, is therefore no sign that it's stable. In the other limit, if its carbon can also become graphite with no barrier, which may be too easy, the precursor alone first goes on depositing at 375 °C in rev-vdW-DF2. Only bare C atoms and chains become graphite, so any other fragments can jam the face, and delay that by over 100 K.", "rev-vdW-DF2": 648.0, "r²SCAN+rVV10": 698.0, "optB88-vdW": 673.0}, {"member": "Ni(iPr-dad)2", "note": "No temperature can be given in RPBE. With shared crowding, none. Any metal from the precursor by itself grows at this compound face's rates, though it would soon cover the face, so such growth may be false. The precursor's carbon has no sink in the model's main runs, so any that stays shuts the face, and limits the growth by assumption. A lack of deposition by the precursor alone, or a window's upper end, is therefore no sign that it's stable. In the other limit, if its carbon can also become graphite with no barrier, which may be too easy, the precursor alone first goes on depositing at 375 °C in rev-vdW-DF2. Only bare C atoms and chains become graphite, so any other fragments can jam the face, and delay that by over 100 K.", "rev-vdW-DF2": 648.0, "r²SCAN+rVV10": 698.0, "optB88-vdW": 673.0}, {"member": "Ni(tmeda)Cl2", "note": "No temperature can be given in r²SCAN+rVV10. With shared crowding, 898 K. Any metal from the precursor by itself grows at this compound face's rates, though it would soon cover the face, so such growth may be false. The precursor's carbon has no sink in the model's main runs, so any that stays shuts the face, and limits the growth by assumption. A lack of deposition by the precursor alone, or a window's upper end, is therefore no sign that it's stable. In the other limit, if its carbon can also become graphite with no barrier, which may be too easy, the precursor alone first goes on depositing at 650 °C in rev-vdW-DF2. Only bare C atoms and chains become graphite, so any other fragments can jam the face, and delay that by over 100 K. Each functional takes free Ni(tmeda)Cl2 at its own lowest spin, with 0 unpaired electrons in rev-vdW-DF2, but 2 in r²SCAN+rVV10 and 2 in RPBE. On the face they all began from rev-vdW-DF2's spin, so one that favours another may bind it too weakly, by up to several tenths of an eV.", "rev-vdW-DF2": 923.0, "optB88-vdW": 898.0, "RPBE": 848.0}, {"member": "NiCp(NO)", "note": "No temperature can be given in rev-vdW-DF2, r²SCAN+rVV10, optB88-vdW and RPBE. With shared crowding, 798 K. The precursor's carbon has no sink in the model's main runs, so any that stays shuts the face, and limits the growth by assumption. A lack of deposition by the precursor alone, or a window's upper end, is therefore no sign that it's stable. In the other limit, if its carbon can also become graphite with no barrier, which may be too easy, the precursor alone still stops up to 650 °C in rev-vdW-DF2. Other residues, or fragments that don't reach bare C, can still shut the face, so that is no sign of stability either. Near or below the simulated amounts of N* and O*, DFT's layers rebuild the face or react, so their saturation is unsure, and a real face may go on reacting."}, {"member": "NiCp2", "note": "No temperature can be given in RPBE. With shared crowding, 823 K. The precursor's carbon has no sink in the model's main runs, so any that stays shuts the face, and limits the growth by assumption. A lack of deposition by the precursor alone, or a window's upper end, is therefore no sign that it's stable. In the other limit, if its carbon can also become graphite with no barrier, which may be too easy, the precursor alone first goes on depositing at 525 °C in rev-vdW-DF2. Only bare C atoms and chains become graphite, so any other fragments can jam the face, and delay that by over 100 K.", "rev-vdW-DF2": 798.0, "r²SCAN+rVV10": 773.0, "optB88-vdW": 773.0}]}, {"quantity": "the width of the film's window of self-limited growth up to 400 °C, in K (25 for each temperature in it)", "methods_and_checks": ["Our own mean-field simulations of thermal ALD on one face of the film, every 25 °C from 50 to 650 °C, with rate constants from plane-wave DFT: rev-vdW-DF2's structures and vibrations, and each functional's single points. Doses are 10 Pa of the precursor for 2 s and 100 Pa of each co-reactant for 10 s. optB88-vdW is close kin to rev-vdW-DF2, and RPBE has no dispersion, which can give a molecule a false barrier to landing. The model has only the film's own surface and buries free carbon only where a quantity says so, so it can miss the decomposition that ends a real window. It assumes that by-products never return, so that an uphill cycle can run, that a dose of Si or B limits itself, and that just one layer of a compound film can react in a cycle, and mixes freely. It also assumes that H and a co-reactant's own species don't crowd the precursor's, though in DFT's layers they do. Many windows rest on that, so a note gives rev-vdW-DF2's value with shared crowding where it differs. Each cycle has its own list of steps, whose choice can change a carbon-bearing precursor's growth hundreds of times, and decide whether there is any. A full layer can jam, since a step's products need their whole size in it, which can give a false lack of growth. Growth can be very sensitive to those sizes: making one residue 7% smaller cut one cycle's a hundredfold, and giving fragments that differ only in H their own sizes, in place of one, moved some onsets by over 200 K, in several functionals alike. Growth counts as the film's where it's near its composition, the precursor doesn't go on depositing with its residues, and no one foreign solid stays favoured, with over one atom a nm² of its foreign elements on the face, through all the doses (in unlimited growth, the precursor's) of the last cycle, or of most of the last ones where they swing. One usually is after some dose, so a real film may be impure. Growth doesn't count as self-limited where a longer dose of the precursor, or of a co-reactant with Al or Zn, was found to raise the deposit steeply, to several layers. All four functionals put every checked deposition from a halide, a carbonyl or RuO4 too far uphill, by about half of its enthalpy's mean size, so a lack of growth, or etching, may be false even where they agree. This model missed our pass mark against published processes (70% of each outcome right, and temperatures within 50 K, better than guessing their median and 75% in order). So did an earlier version, whose cases guided its changes. It ran at its own doses, on flat faces, and is fitted to no case, but wasn't built blind to any. Growth counted, self-limited or not, at any temperature that the paper tried, unless one foreign solid stayed favoured. The figures are rev-vdW-DF2's. Its new cases are too few for a pass. Of 6 processes that grew the metal, it grew it in 3, but all of those are just old cases with one more dose. In 6 that grew an oxide or a nitride, it grew no metal, but nothing else either. For 7 precursors, its temperatures of decomposition were a mean 219 K from the published ones (42% of the absolute temperature; +162 K with its sign), or 120 K (23%; +40 K) if their carbon can become graphite, against 85 K for guessing their median. Many of the published ones are only upper bounds, and one is disputed. On the old cases, which are no test of the changes, it grew the metal in 19 of the 24 that did (RPBE in 4, and rev-vdW-DF2 in 2 if every adsorbate crowds every other), and wrongly in 3 of the 11 that didn't. It was off by 78 K (16%; +58 K) in 18 lowest reported temperatures of growth, against 47 K for guessing, and by 267 K (50%; +255 K) in 8 of decomposition, or 126 K (24%; +37 K) with graphite, against 86 K. Temperatures outside 50 to 650 °C count as those ends, and without graphite 9 of the 15 precursors didn't decompose below 650 °C. Most of the processes that grew the metal burn the ligands of Ru, Rh or Ir, and none confirms the model's growth from a chloride, or of a silicide or an aluminide. The model also missed our pass mark on published processes for Co, Cu, Ni, Pt, W and four nitrides, with no silicide or aluminide among them. They were listed beforehand, but the model was then changed after runs on closely related cycles, and a few weren't calculated. In rev-vdW-DF2 it grew the metal in 13 of 15 that did (7 if every adsorbate crowds every other, and 4 in RPBE), though two of those were only a Cu precursor's own decomposition. The count stayed at 13 until more of nitrogen's steps were added, which made it 14, but that came after these results had been seen, so the gain is no test. It grew the metal in just 2 of 12 more that had been set aside as poorer tests. It grew a conducting nitride in 2 of 10 that did, and only from 450 °C. Of 28 that gave an oxide, another nitride or nothing, it wrongly grew the conductor in 11 (4 with that crowding), and nothing in 14. With O₂ or O₃ as the only co-reactant, all 12 processes of Co, Cu, Ni and W really gave oxides, but it gave the metal in 7. It was off by a mean 122 K (23% of the absolute temperature; +89 K with its sign) in 11 lowest reported temperatures of growth, most of all on the nitrides, against 79 K for guessing their median. In 11 temperatures of decomposition, many only bounds and none on Cu or Ni, it was off by 264 K (51%; +264 K), or 135 K (26%; +84 K) with graphite, against 66 K. Those figures count as 650 °C the 2 that didn't grow below that, and the 7 that didn't decompose (1 with graphite)."], "members": [{"member": "Ni(CH2CHCH2)2", "note": "Any metal from the precursor by itself grows at this compound face's rates, though it would soon cover the face, so such growth may be false. The precursor's carbon has no sink in the model's main runs, so any that stays shuts the face, and limits the growth by assumption. A lack of deposition by the precursor alone, or a window's upper end, is therefore no sign that it's stable. In the other limit, if its carbon can also become graphite with no barrier, which may be too easy, the precursor alone first goes on depositing at 325 °C in rev-vdW-DF2. Only bare C atoms and chains become graphite, so any other fragments can jam the face, and delay that by over 100 K. Growth counts as self-limited at 350 to 375 °C in rev-vdW-DF2; 350 °C in r²SCAN+rVV10, but may not be saturated, since at up to 100 K less the deposit rises steeply with a longer dose. In rev-vdW-DF2 at 375 to 400 °C a dose converts or removes nearly all of the main solid in the one layer within reach, so with a deeper reach it might go on.", "r²SCAN+rVV10": 0.0, "optB88-vdW": 0.0, "RPBE": 0.0}, {"member": "Ni(CH2CHCH2)Cp", "note": "The precursor's carbon has no sink in the model's main runs, so any that stays shuts the face, and limits the growth by assumption. A lack of deposition by the precursor alone, or a window's upper end, is therefore no sign that it's stable. In the other limit, if its carbon can also become graphite with no barrier, which may be too easy, the precursor alone still stops up to 650 °C in rev-vdW-DF2. Other residues, or fragments that don't reach bare C, can still shut the face, so that is no sign of stability either.", "r²SCAN+rVV10": 0.0, "optB88-vdW": 0.0, "RPBE": 0.0}, {"member": "Ni(CO)4", "note": "With shared crowding, 125 K. Any metal from the precursor by itself grows at this compound face's rates, though it would soon cover the face, so such growth may be false. The precursor's carbon has no sink in the model's main runs, so any that stays shuts the face, and limits the growth by assumption. A lack of deposition by the precursor alone, or a window's upper end, is therefore no sign that it's stable. In the other limit, if its carbon can also become graphite with no barrier, which may be too easy, the precursor alone first goes on depositing at 250 °C in rev-vdW-DF2. Only bare C atoms and chains become graphite, so any other fragments can jam the face, and delay that by over 100 K. In rev-vdW-DF2 at 275 to 400 °C a dose converts or removes nearly all of the main solid in the one layer within reach, so with a deeper reach it might go on.", "r²SCAN+rVV10": 0.0, "optB88-vdW": 0.0, "RPBE": 0.0}, {"member": "Ni(EtCp)2", "note": "With shared crowding, 175 K. At 175 °C in optB88-vdW the deposit's ratio of Si to Ni is over an eighth off 1, so some or all of it is another silicide or the metal, though it counts as NiSi. Any metal from the precursor by itself grows at this compound face's rates, though it would soon cover the face, so such growth may be false. The precursor's carbon has no sink in the model's main runs, so any that stays shuts the face, and limits the growth by assumption. A lack of deposition by the precursor alone, or a window's upper end, is therefore no sign that it's stable. In the other limit, if its carbon can also become graphite with no barrier, which may be too easy, the precursor alone first goes on depositing at 325 °C in rev-vdW-DF2. Only bare C atoms and chains become graphite, so any other fragments can jam the face, and delay that by over 100 K. At 275 °C in optB88-vdW the cycles don't settle, but swing, and their mean is given. Such swings need the model's uniform layer, and may not be real. In rev-vdW-DF2 at 175 to 225 °C a dose converts or removes nearly all of the main solid in the one layer within reach, so with a deeper reach it might go on.", "r²SCAN+rVV10": 0.0, "optB88-vdW": 100.0, "RPBE": 0.0}, {"member": "Ni(Me-amd)2", "note": "Any metal from the precursor by itself grows at this compound face's rates, though it would soon cover the face, so such growth may be false. As the precursor lands, a ligand already lets go of much of its hold on the metal, so its binding includes that, and its first barriers aren't those of the whole molecule. Whether a search finds such a form is partly chance, and can make similar precursors' binding differ by over 2 eV. The precursor's carbon has no sink in the model's main runs, so any that stays shuts the face, and limits the growth by assumption. A lack of deposition by the precursor alone, or a window's upper end, is therefore no sign that it's stable. In the other limit, if its carbon can also become graphite with no barrier, which may be too easy, the precursor alone first goes on depositing at 150 °C in rev-vdW-DF2. Only bare C atoms and chains become graphite, so any other fragments can jam the face, and delay that by over 100 K. At 150 °C in rev-vdW-DF2; 200 °C in r²SCAN+rVV10; 175 °C in optB88-vdW the cycles don't settle, but swing, and their mean is given. Such swings need the model's uniform layer, and may not be real. In rev-vdW-DF2 at 350 to 400 °C a dose converts or removes nearly all of the main solid in the one layer within reach, so with a deeper reach it might go on. Near or below the simulated amounts of N*, DFT's layers rebuild the face or react, so their saturation is unsure, and a real face may go on reacting.", "r²SCAN+rVV10": 0.0, "optB88-vdW": 0.0, "RPBE": 0.0}, {"member": "Ni(PF3)4", "r²SCAN+rVV10": 0.0, "optB88-vdW": 0.0, "RPBE": 0.0}, {"member": "Ni(acac)2", "note": "Any metal from the precursor by itself grows at this compound face's rates, though it would soon cover the face, so such growth may be false. The precursor's carbon has no sink in the model's main runs, so any that stays shuts the face, and limits the growth by assumption. A lack of deposition by the precursor alone, or a window's upper end, is therefore no sign that it's stable. In the other limit, if its carbon can also become graphite with no barrier, which may be too easy, the precursor alone still stops up to 650 °C in rev-vdW-DF2. Other residues, or fragments that don't reach bare C, can still shut the face, so that is no sign of stability either. Near or below the simulated amounts of O*, DFT's layers rebuild the face or react, so their saturation is unsure, and a real face may go on reacting.", "r²SCAN+rVV10": 0.0, "optB88-vdW": 0.0, "RPBE": 0.0}, {"member": "Ni(dmap)2", "note": "As the precursor lands, a ligand already lets go of much of its hold on the metal, so its binding includes that, and its first barriers aren't those of the whole molecule. Whether a search finds such a form is partly chance, and can make similar precursors' binding differ by over 2 eV. The precursor's carbon has no sink in the model's main runs, so any that stays shuts the face, and limits the growth by assumption. A lack of deposition by the precursor alone, or a window's upper end, is therefore no sign that it's stable. In the other limit, if its carbon can also become graphite with no barrier, which may be too easy, the precursor alone still stops up to 650 °C in rev-vdW-DF2. Other residues, or fragments that don't reach bare C, can still shut the face, so that is no sign of stability either. Near or below the simulated amounts of O*, DFT's layers rebuild the face or react, so their saturation is unsure, and a real face may go on reacting.", "r²SCAN+rVV10": 0.0, "optB88-vdW": 0.0, "RPBE": 0.0}, {"member": "Ni(iPr-amd)2", "note": "Any metal from the precursor by itself grows at this compound face's rates, though it would soon cover the face, so such growth may be false. At 550 to 600 °C in optB88-vdW the deposit rises in step with the precursor's dose, though the precursor alone deposits almost nothing. That run has only the shared steps, and may crowd the precursor's own O, N or Si differently, so either result may be false. As the precursor lands, a ligand already lets go of much of its hold on the metal, so its binding includes that, and its first barriers aren't those of the whole molecule. Whether a search finds such a form is partly chance, and can make similar precursors' binding differ by over 2 eV. The precursor's carbon has no sink in the model's main runs, so any that stays shuts the face, and limits the growth by assumption. A lack of deposition by the precursor alone, or a window's upper end, is therefore no sign that it's stable. In the other limit, if its carbon can also become graphite with no barrier, which may be too easy, the precursor alone first goes on depositing at 375 °C in rev-vdW-DF2. Only bare C atoms and chains become graphite, so any other fragments can jam the face, and delay that by over 100 K. Growth counts as self-limited at 525 °C in optB88-vdW, though it's unlimited at a lower temperature. Only thresholds tell the two apart, so it may still rise in step with the dose.", "r²SCAN+rVV10": 0.0, "optB88-vdW": 0.0, "RPBE": 0.0}, {"member": "Ni(iPr-dad)2", "note": "Any metal from the precursor by itself grows at this compound face's rates, though it would soon cover the face, so such growth may be false. The precursor's carbon has no sink in the model's main runs, so any that stays shuts the face, and limits the growth by assumption. A lack of deposition by the precursor alone, or a window's upper end, is therefore no sign that it's stable. In the other limit, if its carbon can also become graphite with no barrier, which may be too easy, the precursor alone first goes on depositing at 375 °C in rev-vdW-DF2. Only bare C atoms and chains become graphite, so any other fragments can jam the face, and delay that by over 100 K. Growth counts as self-limited at 625 to 650 °C in rev-vdW-DF2, though it's unlimited at a lower temperature. Only thresholds tell the two apart, so it may still rise in step with the dose.", "r²SCAN+rVV10": 0.0, "optB88-vdW": 0.0, "RPBE": 0.0}, {"member": "Ni(tmeda)Cl2", "note": "With shared crowding, 0 K. At 200 to 225 °C in rev-vdW-DF2; 275 °C in r²SCAN+rVV10; 225 to 250 °C in optB88-vdW; 400 to 425 and 575 to 600 °C in RPBE the deposit's ratio of Si to Ni is over an eighth off 1, so some or all of it is another silicide or the metal, though it counts as NiSi. Any metal from the precursor by itself grows at this compound face's rates, though it would soon cover the face, so such growth may be false. The precursor's carbon has no sink in the model's main runs, so any that stays shuts the face, and limits the growth by assumption. A lack of deposition by the precursor alone, or a window's upper end, is therefore no sign that it's stable. In the other limit, if its carbon can also become graphite with no barrier, which may be too easy, the precursor alone first goes on depositing at 650 °C in rev-vdW-DF2. Only bare C atoms and chains become graphite, so any other fragments can jam the face, and delay that by over 100 K. Each functional takes free Ni(tmeda)Cl2 at its own lowest spin, with 0 unpaired electrons in rev-vdW-DF2, but 2 in r²SCAN+rVV10 and 2 in RPBE. On the face they all began from rev-vdW-DF2's spin, so one that favours another may bind it too weakly, by up to several tenths of an eV. In rev-vdW-DF2 at 200 to 400 °C a dose converts or removes nearly all of the main solid in the one layer within reach, so with a deeper reach it might go on.", "RPBE": 25.0}, {"member": "NiCl2", "note": "With shared crowding, 0 K. At 225 °C rev-vdW-DF2 favours solid NiCl2 after NiCl2, by 0.18 eV an atom. The model keeps such atoms on top, for another dose to remove, so a real film may be less pure, or that solid. At 200 to 225 °C in rev-vdW-DF2; 200 °C in optB88-vdW; 425 to 450 and 575 to 625 °C in RPBE the deposit's ratio of Si to Ni is over an eighth off 1, so some or all of it is another silicide or the metal, though it counts as NiSi. For this halide the functionals may err downhill. rev-vdW-DF2's enthalpy of NiCl2(g) → Ni(s) + Cl2(g) at 25 °C is 0.29 eV, 63% under CCSD(T)'s 0.78 (which uses the metal's measured sublimation), and optB88-vdW's is near it. So their growth, above all by the precursor alone, may be false or begin too cold. Any metal from the precursor by itself grows at this compound face's rates, though it would soon cover the face, so such growth may be false. In rev-vdW-DF2 NiCl2's dose is over 10,000 times its vapour pressure at 50 to 275 °C, so it would probably just condense there. The model doesn't let it, so any growth there may be false. At 200 °C in optB88-vdW the cycles don't settle, but swing, and their mean is given. Such swings need the model's uniform layer, and may not be real. In rev-vdW-DF2 at 200 to 400 °C a dose converts or removes nearly all of the main solid in the one layer within reach, so with a deeper reach it might go on.", "r²SCAN+rVV10": 25.0, "RPBE": 0.0}, {"member": "NiCp(NO)", "note": "The precursor's carbon has no sink in the model's main runs, so any that stays shuts the face, and limits the growth by assumption. A lack of deposition by the precursor alone, or a window's upper end, is therefore no sign that it's stable. In the other limit, if its carbon can also become graphite with no barrier, which may be too easy, the precursor alone still stops up to 650 °C in rev-vdW-DF2. Other residues, or fragments that don't reach bare C, can still shut the face, so that is no sign of stability either. Near or below the simulated amounts of N* and O*, DFT's layers rebuild the face or react, so their saturation is unsure, and a real face may go on reacting.", "r²SCAN+rVV10": 0.0, "optB88-vdW": 0.0, "RPBE": 0.0}, {"member": "NiCp2", "note": "The precursor's carbon has no sink in the model's main runs, so any that stays shuts the face, and limits the growth by assumption. A lack of deposition by the precursor alone, or a window's upper end, is therefore no sign that it's stable. In the other limit, if its carbon can also become graphite with no barrier, which may be too easy, the precursor alone first goes on depositing at 525 °C in rev-vdW-DF2. Only bare C atoms and chains become graphite, so any other fragments can jam the face, and delay that by over 100 K.", "r²SCAN+rVV10": 0.0, "optB88-vdW": 0.0, "RPBE": 0.0}]}]}